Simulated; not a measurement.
{"formula": "BaW2O4(PO4)2", "space_group": "P2_1/c", "property": "band gap", "method": {"name": "HSE06, without phonons or spin–orbit coupling, but for the values that name the coupling", "program": "dft"}, "notes": ["HSE06's band edges were sought on its k-mesh, at points where the ground state's bands lie at or near their edges, and where its own levels pointed to a narrower gap. So a place that symmetry doesn't fix is usually taken from those bands, and is only rough.", "The change that spin–orbit coupling makes to the gap is from HSE06 made self-consistent with it.", "Coordinates of k are in the reciprocal axes of the conventional cell."], "structure": {"cell": {"a": 6.377, "b": 7.195, "c": 10.09, "beta": 94.71}, "sites": [["Ba", "2a", 0, 0, 0], ["W", "4e", 0.2678, 0.0298, 0.6739], ["P", "4e", 0.2384, 0.058, 0.3459], ["O", "4e", 0.0458, 0.5722, 0.8197], ["O", "4e", 0.2242, 0.1635, 0.4762], ["O", "4e", 0.2295, 0.686, 0.1006], ["O", "4e", 0.2471, 0.183, 0.2237], ["O", "4e", 0.3083, 0.5279, 0.3398], ["O", "4e", 0.4365, 0.567, 0.855]], "relaxed_in": "r²SCAN", "starting_structure": "a guess, made by putting other elements into another crystal's structure, and relaxing or resizing it with learned potentials"}, "values": {"band_gap_eV": 5.35, "gap_type": "indirect", "valence_top_at": "zone-boundary point k = (0, 0.5, 0)", "conduction_bottom_at": "near k = (0.38, 0.23, −0.22)", "least_direct_gap_eV": 5.39, "least_direct_gap_at": "near k = (0.43, 0.38, −0.14)", "band_gap_with_spin_orbit_eV": 5.28, "least_direct_gap_with_spin_orbit_eV": 5.33}, "ground_state": {"method": "r²SCAN", "program": "dft", "energy_above_hull_meV_per_atom": 0, "band_gap_eV": 4.17, "band_gap_with_spin_orbit_eV": 4.1, "magnetic_order": "none"}, "notes_on_the_results": {"on_the_method": {"known_error": "In our tests on 35 oxides of early transition metals to which it gave over 4 eV, HSE06's gap was always wider than the measured one, mostly an edge of absorption, by 1.0 eV on average."}}, "run_times": {"this_property": ["HSE06 single point with band energies, 2 runs (34 atoms, 12 k-points): 27 s (bands at 3 k-points) and 37 s (bands at 10 k-points) on 16 vCPUs (AMD EPYC).", "HSE06+SOC single point with band energies (34 atoms, 12 k-points, bands at 3 k-points): 2.4 min on 32 vCPUs (AMD EPYC).", "Together these used 95 vCPU-minutes."]}}